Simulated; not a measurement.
{"subject": "Diffusion of N along the coincidence interface of Rh(111) with N-terminated TiN(111)", "series": ["Solutes and the host's own atoms diffusing along the coincidence interface of Rh(111) with N-terminated TiN(111), in which the moving element changes", "Diffusion of N along interfaces of Rh (fcc), in which the liner or cap changes"], "method": "Plane-wave PAW r²SCAN, at a cutoff of 510 eV, with no spin–orbit coupling, zero-point energy, tunnelling or entropy. The periodic cell has 187 sites and one defect, 10.7 Å from its images. Its size is fixed, as are the atoms at its second interface, 12.7 Å away through the Rh and 9.0 Å on the other side. The perfect crystal's cell has 108 sites, and meshes that are about as dense. A learned potential proposed the defect's forms and the hops between them, some of several atoms at once, from 4.5 Å into the Rh, where heights are negative, to 1.0 Å beyond the interface. The guest wasn't tried on the sites of the TiN or inside that, where it may lie lower. An optimiser of ours then relaxed on r²SCAN's forces the forms that might be lowest, and the forms and saddles of the lowest routes, aiming at 0.03 eV/Å, on 4 k-points and with a Gaussian smearing of 0.25 eV. Those runs had no spin. For some lesser hop it found only a path that stays under the route's top, and no saddle. Hops in which atoms pass from site to site in a ring round the cell were left out. Each relaxed hop was traced from end to end, in steps that move no atom by more than about 1 Å, so a short one may have no points but its ends and its top. No frequencies were calculated. Each energy is a single point on 25 k-points, with a search for lower electronic states, extrapolated from a smearing of 0.15 eV. There the program solves a few k-points and interpolates to the rest, and the search's trials take a coarser mesh. The other methods are such single points on r²SCAN's deciding structures, on 25 k-points, scaled to their own volume of Rh: PBEsol (480 eV, lengths × 0.9943) and RPBE (480 eV, lengths × 1.0142). Lengths, charges and moments are r²SCAN's. A route is a chain of hops that carries N on without end, at least partly along the named direction, and its migration barrier is its highest point over that defect's lowest form. Each activation energy counts from the lowest state in its own cell, so where the interface binds the mover it can have a higher one than the crystal and still carry more. An activation energy adds the cost of forming that defect from the lowest state of N in the same cell, with the host's atoms taken from or given to the perfect crystal. N was made to travel only as an interstitial.", "known_errors": "In random cases without a gap, a second search, twice as hard and on another potential, changed the easiest direction's value by 0.03 eV on average (2% of the mean value), and by over 0.1 eV in 4 of 32, and the other direction's by 0.02 eV on average (1% of the mean value), and by over 0.1 eV in 3 of 32. In tests, mostly of metals' grain boundaries, a new search in a cell of about twice the area changed the easiest direction's value by 0.15 eV on average (8% of the mean value), and by over 0.1 eV in 7 of 12, and the other direction's by 0.13 eV on average (6% of the mean value), and by over 0.1 eV in 3 of 11. One ordered boundary or interface at 0 K isn't a real one, which is more disordered and has many routes.", "lab_check": "This sort missed its lab check, of activation energies along wires' interfaces. Differences between liners or caps were off by 0.39 eV, or 128% of their measured size. Real liners and caps are often amorphous, and ours are crystals.", "clean_interface": {"method": "r²SCAN", "surface_cells_of_wire_and_partner": [16, 13], "angle_between_their_shortest_lattice_vectors_deg": 13.9, "wire_strain_percent": 0, "partner_principal_strains_percent": [-0.4, -0.4], "wire_thickness_A": 12.7, "partner_thickness_A": 8.9, "wire_atoms_in_a_full_layer": 16, "wire_atoms_added_at_the_interface": 0, "wires_outer_layers": [{"atoms": 16, "spacing_from_the_partners_first_layer_A": 1.83}], "pairs_across_the_interface": {"Rh-N": {"shortest_A": 1.98, "within_2.56_A": {"pairs_per_nm2": 19.0, "mean_A": 2.12}}, "Rh-Ti": {"shortest_A": 2.86, "within_3.62_A": {"pairs_per_nm2": 33.0, "mean_A": 3.22}}}, "work_of_separation_J_m2": 2.13, "work_of_parting_one_layer_within_the_wire_J_m2": 4.41, "found_by": "learned potentials' searches over translations and the number of the wire's atoms, with the lowest forms relaxed in r²SCAN. The orientation and termination were chosen, and the interface was kept sharp."}, "in_the_perfect_crystal": [{"defect": "N on a site", "searched": {"PET-MAD": {"starts": 5, "forms": 2}, "r²SCAN": {"forms": 2}}, "forms": [{"form": "A", "N": {"neighbours_A": {"Rh": [1.96, 1.97, 1.97, 1.97, 1.97]}, "next_atom_beyond_those_A": 3.33, "Voronoi_volume_A3": 10.8, "from_the_nearest_Rh_site_A": 1.89, "Bader_charge_e": -0.85}, "over_the_lowest_form_eV": {"r²SCAN": 0.0}}], "lowest_form_over_the_lowest_state_of_N_here_eV": {"r²SCAN": 0.94, "PBEsol": 1.16, "RPBE": 0.86}}, {"defect": "N as an interstitial", "searched": {"PET-MAD": {"starts": 23, "forms": 2, "paths": 8}, "r²SCAN": {"forms": 2, "paths": 1}}, "forms": [{"form": "A", "N": {"neighbours_A": {"Rh": [2.0, 2.0, 2.0, 2.0, 2.0, 2.0]}, "next_atom_beyond_those_A": 3.35, "Voronoi_volume_A3": 8.0, "Bader_charge_e": -0.91}, "over_the_lowest_form_eV": {"r²SCAN": 0.0}}, {"form": "B", "N": {"neighbours_A": {"Rh": [1.86, 1.86, 1.86, 1.86]}, "next_atom_beyond_those_A": 3.18, "Voronoi_volume_A3": 9.7, "Bader_charge_e": -0.79}, "over_the_lowest_form_eV": {"r²SCAN": 0.11}}], "lowest_form_over_the_lowest_state_of_N_here_eV": {"r²SCAN": 0.0, "PBEsol": 0.0, "RPBE": 0.0}, "main_hops": [{"hop": 1, "between_forms": ["A", "B"], "atoms_that_move_A": [["N", 1.64]], "N_at_the_top": {"neighbours_A": {"Rh": [1.82, 1.82, 1.82]}, "next_atom_beyond_those_A": 2.45, "Voronoi_volume_A3": 9.1, "Bader_charge_e": -0.81}, "top_over_its_two_ends_eV": {"r²SCAN": [1.24, 1.13]}, "top_over_the_lowest_form_eV": {"r²SCAN": 1.24}}], "lowest_route_in_any_direction": {"hops_in_a_repeat": 2, "repeat_A": 2.69, "highest_hop": 1, "migration_barrier_eV": {"r²SCAN": 1.24, "PBEsol": 1.4, "RPBE": 1.13}}}], "at_the_interface": [{"defect": "N on a site", "searched": {"PET-MAD": {"starts": 28, "forms": 15}, "r²SCAN": {"forms": 1}}, "forms": [{"form": "A", "N": {"height_A": -2.01, "neighbours_A": {"Rh": [1.95, 1.96, 1.96, 1.97, 2.01]}, "next_atom_beyond_those_A": 3.13, "Voronoi_volume_A3": 10.5, "from_the_nearest_Rh_site_A": 1.81, "Bader_charge_e": -0.85}, "over_the_lowest_form_eV": {"r²SCAN": 0.0}}], "lowest_form_over_the_lowest_state_of_N_here_eV": {"r²SCAN": 0.0, "PBEsol": 0.0, "RPBE": 0.0}}, {"defect": "N as an interstitial", "searched": {"PET-MAD": {"starts": 169, "forms": 60, "paths": 589}, "r²SCAN": {"forms": 18, "paths": 7, "further_tops_looked_at": 14}}, "forms": [{"form": "A", "N": {"height_A": -2.34, "neighbours_A": {"Rh": [1.88, 1.88, 1.88, 1.89]}, "next_atom_beyond_those_A": 2.98, "Voronoi_volume_A3": 9.8, "Bader_charge_e": -0.79}, "over_the_lowest_form_eV": {"r²SCAN": 0.0}}, {"form": "B", "N": {"height_A": -2.4, "neighbours_A": {"Rh": [1.87, 1.87, 1.88, 1.88]}, "next_atom_beyond_those_A": 2.97, "Voronoi_volume_A3": 9.8, "Bader_charge_e": -0.8}, "over_the_lowest_form_eV": {"r²SCAN": 0.04}}, {"form": "C", "N": {"height_A": -1.53, "neighbours_A": {"Rh": [1.84, 1.87, 1.88, 1.9]}, "next_atom_beyond_those_A": 2.61, "Voronoi_volume_A3": 9.6, "Bader_charge_e": -0.79}, "over_the_lowest_form_eV": {"r²SCAN": 0.19}}, {"form": "D", "N": {"height_A": -1.48, "neighbours_A": {"Rh": [1.85, 1.86, 1.87, 1.87]}, "next_atom_beyond_those_A": 2.98, "Voronoi_volume_A3": 9.7, "Bader_charge_e": -0.76}, "over_the_lowest_form_eV": {"r²SCAN": 0.21}}, {"form": "E", "N": {"height_A": -1.98, "neighbours_A": {"Rh": [1.99, 2.0, 2.0, 2.01, 2.03, 2.04]}, "next_atom_beyond_those_A": 2.95, "Voronoi_volume_A3": 8.1, "Bader_charge_e": -0.91}, "over_the_lowest_form_eV": {"r²SCAN": 0.22}}, {"form": "F", "N": {"height_A": -1.95, "neighbours_A": {"Rh": [1.96, 1.99, 2.0, 2.01, 2.02, 2.06]}, "next_atom_beyond_those_A": 3.1, "Voronoi_volume_A3": 8.1, "Bader_charge_e": -0.9}, "over_the_lowest_form_eV": {"r²SCAN": 0.24}}], "lowest_form_over_the_lowest_state_of_N_here_eV": {"r²SCAN": 0.1, "PBEsol": 0.04, "RPBE": 0.21}, "main_hops": [{"hop": 1, "between_forms": ["E", "B"], "atoms_that_move_A": [["N", 1.57]], "N_at_the_top": {"height_A": -2.1, "neighbours_A": {"Rh": [1.84, 1.86, 1.87]}, "next_atom_beyond_those_A": 2.2, "Voronoi_volume_A3": 9.3, "Bader_charge_e": -0.82}, "top_over_its_two_ends_eV": {"r²SCAN": [0.63, 0.81]}, "top_over_the_lowest_form_eV": {"r²SCAN": 0.85}}, {"hop": 2, "between_forms": ["B", "F"], "atoms_that_move_A": [["N", 1.59]], "N_at_the_top": {"height_A": -2.11, "neighbours_A": {"Rh": [1.84, 1.86, 1.89, 2.14, 2.37]}, "next_atom_beyond_those_A": 2.71, "Voronoi_volume_A3": 9.2, "Bader_charge_e": -0.82}, "top_over_its_two_ends_eV": {"r²SCAN": [0.87, 0.66]}, "top_over_the_lowest_form_eV": {"r²SCAN": 0.91}}, {"hop": 3, "between_forms": ["C", "F"], "atoms_that_move_A": [["N", 1.57]], "N_at_the_top": {"height_A": -1.61, "neighbours_A": {"Rh": [1.84, 1.89, 1.9]}, "next_atom_beyond_those_A": 2.34, "Voronoi_volume_A3": 9.7, "Bader_charge_e": -0.83}, "top_over_its_two_ends_eV": {"r²SCAN": [0.83, 0.78]}, "top_over_the_lowest_form_eV": {"r²SCAN": 1.02}}, {"hop": 4, "between_forms": ["D", "E"], "atoms_that_move_A": [["N", 1.66]], "N_at_the_top": {"height_A": -1.72, "neighbours_A": {"Rh": [1.83, 1.84, 1.87]}, "next_atom_beyond_those_A": 2.32, "Voronoi_volume_A3": 9.1, "Bader_charge_e": -0.81}, "top_over_its_two_ends_eV": {"r²SCAN": [0.91, 0.9]}, "top_over_the_lowest_form_eV": {"r²SCAN": 1.13}}], "lowest_route_along_[-101]": {"hops_in_a_repeat": 10, "repeat_A": {"[-101]": 5.37, "[1-21]": 9.31}, "highest_hop": 4, "migration_barrier_eV": {"r²SCAN": 1.13, "PBEsol": 1.2, "RPBE": 1.08}}, "lowest_route_along_[1-21]": {"hops_in_a_repeat": 10, "repeat_A": {"[-101]": 5.37, "[1-21]": 9.31}, "highest_hop": 4, "migration_barrier_eV": {"r²SCAN": 1.13, "PBEsol": 1.2, "RPBE": 1.08}}}], "result": {"in the perfect crystal": {"carried_in_r²SCAN_by": "N as an interstitial", "activation_energy_eV": {"r²SCAN": 1.24, "PBEsol": 1.4, "RPBE": 1.13}}, "along [-101]": {"carried_in_r²SCAN_by": "N as an interstitial", "activation_energy_eV": {"r²SCAN": 1.23, "PBEsol": 1.24, "RPBE": 1.28}}, "along [1-21]": {"carried_in_r²SCAN_by": "N as an interstitial", "activation_energy_eV": {"r²SCAN": 1.23, "PBEsol": 1.24, "RPBE": 1.28}}, "segregation_energy_eV_negative_if_bound": {"r²SCAN": -0.44, "PBEsol": -0.24, "RPBE": -0.53}, "easiest_top_over_the_lowest_state_in_the_perfect_crystal_eV": {"r²SCAN": 0.79, "PBEsol": 1.0, "RPBE": 0.75}, "easiest_direction_less_the_perfect_crystal_eV": {"r²SCAN": -0.01, "PBEsol": -0.15, "RPBE": 0.15}, "agreement": "The methods disagree on the sign. In PBEsol the activation energy is lower along the interface. In RPBE the activation energy is higher along the interface. In r²SCAN the difference is within 0.05 eV of zero. They span 0.30 eV, or 200% of the largest.", "with_the_segregation_energy_counted": {"about": "That difference plus the segregation energy is the change in the activation energy of the flux of N, while it's dilute and in equilibrium with the perfect crystal. A strongly bound one soon fills its sites, and then gains less.", "easiest_direction_less_the_perfect_crystal_eV": {"r²SCAN": -0.45, "PBEsol": -0.39, "RPBE": -0.38}, "agreement": "The methods agree on the sign. In r²SCAN, PBEsol and RPBE that flux has a lower activation energy along the interface. They span 0.07 eV, or 16% of the largest."}, "log10_rates": {"about": "The common logarithm of (kT/h) exp(−E/kT), per second, with that activation energy as E. The prefactor is assumed, and entropies and correlation are left out, so it may be off by a few powers of ten.", "at_100_C": {"easiest direction": {"r²SCAN": -3.7, "PBEsol": -3.9, "RPBE": -4.4, "spread": 0.7}, "perfect crystal": {"r²SCAN": -3.9, "PBEsol": -6.0, "RPBE": -2.4, "spread": 3.6}}, "at_400_C": {"easiest direction": {"r²SCAN": 3.9, "PBEsol": 3.9, "RPBE": 3.6, "spread": 0.3}, "perfect crystal": {"r²SCAN": 3.9, "PBEsol": 2.7, "RPBE": 4.7, "spread": 2.0}}}}, "structures": {"of": "N as an interstitial, at the interface, relaxed in r²SCAN", "cell_A": [[10.7495, 0.0, 0.0], [-5.3747, 9.3093, 0.0], [-5.3747, 3.1031, 21.6533]], "interface_at_z_A": 10.83, "symbols": "Rh Rh Rh Rh Rh Rh Rh Rh Rh Rh Rh Rh Rh Rh Rh Rh Ti Ti Ti Ti Ti Ti Ti Ti Ti Ti Ti Ti Ti N N N N N N N N N N N N N Rh Rh Rh Rh Rh Rh Rh Rh Rh Rh Rh Rh Rh Rh Rh Rh Rh Rh Rh Rh Rh Rh Rh Rh Rh Rh Rh Rh Rh Rh Rh Rh Rh Rh Rh Rh Rh Rh Rh Rh Rh Rh Rh Rh Rh Rh Rh Rh Rh Rh Rh Rh Rh Rh Rh Rh Rh Rh Rh Rh Rh Rh Rh Rh Rh Rh Rh Rh Rh Rh Rh Rh Rh Rh Rh Rh Rh Rh Rh Rh N N N N N N N N N N N N N Ti Ti Ti Ti Ti Ti Ti Ti Ti Ti Ti Ti Ti N N N N N N N N N N N N N Ti Ti Ti Ti Ti Ti Ti Ti Ti Ti Ti Ti Ti N N N N N N N N N N N N N N", "lowest_form_A": [[-5.03, 3.46, 20.6], [-6.44, 5.83, 20.63], [-7.84, 8.12, 20.63], [-9.17, 10.39, 20.6], [-2.36, 3.34, 20.6], [-3.79, 5.76, 20.55], [-5.13, 8.16, 20.62], [-6.36, 10.42, 20.55], [0.4, 3.37, 20.63], [-1.06, 5.63, 20.63], [-2.45, 7.96, 20.62], [-3.61, 10.38, 20.62], [3.08, 3.44, 20.63], [1.65, 5.73, 20.65], [0.23, 7.99, 20.63], [-1.03, 10.32, 20.55], [-1.63, 6.72, 17.83], [-3.73, 8.83, 17.93], [-4.52, 5.94, 17.79], [-5.84, 10.97, 17.79], [-6.61, 8.07, 17.83], [3.3, 5.22, 17.79], [-2.48, 3.81, 17.78], [-8.7, 10.27, 17.78], [1.26, 7.42, 17.79], [0.38, 4.55, 17.79], [5.37, 3.11, 17.78], [-0.82, 9.6, 17.79], [-2.95, 11.71, 17.83], [-3.28, 7.12, 18.84], [-5.44, 9.3, 18.84], [-6.2, 6.38, 18.72], [-7.46, 11.47, 18.85], [2.49, 8.59, 18.72], [1.65, 5.73, 18.67], [-4.15, 4.29, 18.85], [0.42, 10.74, 18.85], [-0.37, 7.92, 18.72], [-1.25, 5.03, 18.72], [3.7, 3.57, 18.72], [-2.47, 10.08, 18.84], [0.76, 2.89, 18.72], [-3.72, 8.83, 1.15], [0.3, 1.85, 1.13], [-1.06, 4.2, 1.14], [-2.39, 6.53, 1.13], [-1.02, 8.84, 1.13], [2.98, 1.82, 1.13], [1.62, 4.16, 1.12], [0.32, 6.54, 1.12], [1.7, 8.83, 1.15], [5.7, 1.84, 1.15], [4.33, 4.14, 1.14], [3.04, 6.48, 1.13], [4.37, 8.82, 1.13], [8.38, 1.85, 1.15], [7.02, 4.17, 1.15], [5.69, 6.48, 1.13], [-2.37, 8.05, 3.32], [1.67, 1.06, 3.32], [0.33, 3.4, 3.3], [-1.02, 5.73, 3.33], [0.32, 8.04, 3.31], [4.35, 1.07, 3.32], [3.0, 3.4, 3.31], [1.67, 5.71, 3.3], [3.01, 8.04, 3.32], [7.04, 1.06, 3.33], [5.69, 3.4, 3.33], [4.35, 5.72, 3.32], [-5.05, 8.04, 3.32], [-1.01, 1.06, 3.32], [-2.36, 3.4, 3.33], [-3.7, 5.73, 3.33], [-1.01, 7.27, 5.52], [-2.36, 9.6, 5.52], [1.68, 2.61, 5.5], [0.33, 4.93, 5.5], [1.67, 7.25, 5.48], [0.33, 9.6, 5.49], [4.35, 2.62, 5.49], [3.02, 4.94, 5.5], [4.37, 7.27, 5.52], [3.02, 9.6, 5.5], [7.05, 2.62, 5.5], [5.71, 4.94, 5.51], [-3.7, 7.27, 5.52], [-5.04, 9.59, 5.52], [-1.0, 2.62, 5.48], [-2.36, 4.94, 5.53], [0.32, 6.45, 7.69], [-1.06, 8.8, 7.72], [3.01, 1.86, 7.7], [1.69, 4.16, 7.69], [3.02, 6.48, 7.69], [1.65, 8.67, 7.66], [5.6, 1.92, 7.7], [4.37, 4.21, 7.7], [5.73, 6.5, 7.72], [4.39, 8.78, 7.72], [8.54, 1.88, 7.68], [-3.65, 4.21, 7.74], [-2.34, 6.48, 7.72], [-3.7, 8.82, 7.7], [0.38, 1.82, 7.71], [-0.97, 4.15, 7.7], [1.68, 5.71, 9.86], [0.23, 7.98, 9.9], [-1.02, 10.42, 9.9], [3.1, 3.44, 9.88], [4.38, 5.8, 9.89], [2.95, 8.04, 9.9], [1.58, 10.36, 10.36], [5.78, 3.49, 9.91], [-3.64, 5.7, 9.97], [-5.05, 8.08, 9.91], [-6.35, 10.31, 9.95], [-2.26, 3.28, 9.92], [-0.99, 5.61, 9.89], [-2.39, 7.99, 9.91], [-3.6, 10.36, 9.92], [0.43, 3.33, 9.89], [-2.05, 2.2, 11.72], [-4.19, 4.33, 11.7], [0.32, 10.73, 11.84], [4.53, 6.43, 11.8], [3.64, 3.54, 11.81], [-2.53, 10.03, 11.7], [2.5, 8.58, 11.79], [1.63, 5.74, 11.84], [0.77, 2.88, 11.81], [-5.41, 9.31, 11.66], [-0.42, 7.91, 11.81], [-1.27, 5.09, 11.8], [-3.33, 7.18, 11.66], [-0.88, 3.41, 12.7], [-2.96, 5.53, 12.75], [7.0, 2.65, 12.69], [-4.99, 7.66, 12.74], [4.9, 4.74, 12.69], [4.07, 1.87, 12.77], [-7.01, 9.82, 12.73], [2.9, 6.92, 12.72], [2.02, 4.06, 12.73], [-4.16, 10.51, 12.73], [0.83, 9.06, 12.76], [-0.02, 6.24, 12.73], [-2.11, 8.35, 12.74], [-2.51, 3.83, 14.04], [-4.57, 5.98, 14.06], [5.35, 3.12, 14.06], [-6.63, 8.13, 14.07], [3.29, 5.26, 14.09], [2.44, 2.39, 14.08], [2.05, 10.28, 14.05], [1.22, 7.41, 14.1], [0.39, 4.54, 14.09], [-5.81, 10.98, 14.06], [-0.87, 9.55, 14.09], [-1.68, 6.7, 14.07], [-3.75, 8.84, 14.06], [-1.28, 5.03, 15.27], [-3.32, 7.18, 15.3], [-4.16, 4.3, 15.25], [-5.38, 9.3, 15.29], [-6.2, 6.44, 15.26], [3.7, 3.56, 15.27], [-7.47, 11.48, 15.25], [2.49, 8.62, 15.27], [1.64, 5.74, 15.26], [0.78, 2.86, 15.27], [0.41, 10.76, 15.26], [-0.44, 7.9, 15.27], [-2.52, 10.02, 15.3], [-2.91, 5.49, 16.47], [-4.97, 7.65, 16.5], [4.95, 4.77, 16.46], [-7.05, 9.8, 16.47], [2.89, 6.93, 16.44], [2.05, 4.06, 16.44], [-3.74, 2.63, 16.47], [0.82, 9.09, 16.46], [-0.02, 6.22, 16.44], [-0.85, 3.35, 16.46], [-1.25, 11.22, 16.47], [-2.09, 8.36, 16.51], [-4.15, 10.5, 16.5], [1.69, 10.35, 8.49]], "top_of_the_easiest_route_A": [[-5.03, 3.46, 20.6], [-6.44, 5.83, 20.63], [-7.84, 8.12, 20.63], [-9.17, 10.39, 20.6], [-2.36, 3.34, 20.6], [-3.79, 5.76, 20.55], [-5.13, 8.16, 20.62], [-6.36, 10.42, 20.55], [0.4, 3.37, 20.63], [-1.06, 5.63, 20.63], [-2.45, 7.96, 20.62], [-3.61, 10.38, 20.62], [3.08, 3.44, 20.63], [1.65, 5.73, 20.65], [0.23, 7.99, 20.63], [-1.03, 10.32, 20.55], [-1.63, 6.72, 17.83], [-3.73, 8.83, 17.93], [-4.52, 5.94, 17.79], [-5.84, 10.97, 17.79], [-6.61, 8.07, 17.83], [3.3, 5.22, 17.79], [-2.48, 3.81, 17.78], [-8.7, 10.27, 17.78], [1.26, 7.42, 17.79], [0.38, 4.55, 17.79], [5.37, 3.11, 17.78], [-0.82, 9.6, 17.79], [-2.95, 11.71, 17.83], [-3.28, 7.12, 18.84], [-5.44, 9.3, 18.84], [-6.2, 6.38, 18.72], [-7.46, 11.47, 18.85], [2.49, 8.59, 18.72], [1.65, 5.73, 18.67], [-4.15, 4.29, 18.85], [0.42, 10.74, 18.85], [-0.37, 7.92, 18.72], [-1.25, 5.03, 18.72], [3.7, 3.57, 18.72], [-2.47, 10.08, 18.84], [0.76, 2.89, 18.72], [-3.74, 8.84, 1.14], [0.28, 1.87, 1.13], [-1.07, 4.22, 1.15], [-2.41, 6.54, 1.13], [-1.04, 8.85, 1.13], [2.96, 1.84, 1.13], [1.6, 4.17, 1.13], [0.3, 6.56, 1.13], [1.68, 8.85, 1.14], [5.67, 1.85, 1.15], [4.3, 4.15, 1.15], [3.01, 6.49, 1.12], [4.35, 8.84, 1.13], [8.36, 1.87, 1.15], [7.0, 4.18, 1.15], [5.67, 6.5, 1.12], [-2.4, 8.07, 3.3], [1.62, 1.1, 3.3], [0.29, 3.43, 3.32], [-1.05, 5.76, 3.33], [0.29, 8.07, 3.31], [4.31, 1.1, 3.32], [2.96, 3.42, 3.33], [1.63, 5.75, 3.32], [2.97, 8.07, 3.32], [7.0, 1.09, 3.33], [5.65, 3.42, 3.34], [4.31, 5.75, 3.31], [-5.09, 8.07, 3.3], [-1.07, 1.09, 3.31], [-2.4, 3.42, 3.34], [-3.75, 5.73, 3.29], [-1.07, 7.31, 5.51], [-2.4, 9.63, 5.47], [1.62, 2.64, 5.52], [0.28, 4.98, 5.51], [1.62, 7.31, 5.51], [0.27, 9.64, 5.51], [4.3, 2.64, 5.55], [2.97, 4.98, 5.51], [4.32, 7.31, 5.5], [2.96, 9.64, 5.51], [6.99, 2.65, 5.52], [5.66, 4.97, 5.5], [-3.75, 7.27, 5.45], [-5.12, 9.65, 5.46], [-1.07, 2.65, 5.51], [-2.42, 4.98, 5.5], [0.28, 6.54, 7.7], [-1.05, 8.86, 7.69], [2.95, 1.87, 7.78], [1.63, 4.22, 7.69], [2.96, 6.55, 7.69], [1.59, 8.87, 7.7], [5.62, 1.92, 7.72], [4.31, 4.24, 7.71], [5.65, 6.55, 7.68], [4.26, 8.88, 7.7], [8.31, 1.87, 7.69], [-3.73, 4.24, 7.7], [-2.4, 6.53, 7.69], [-3.83, 8.83, 7.5], [0.25, 1.88, 7.7], [-1.04, 4.21, 7.68], [1.64, 5.81, 9.86], [0.23, 8.07, 9.91], [-1.0, 10.56, 10.02], [3.07, 3.59, 9.93], [4.35, 5.92, 9.88], [2.9, 8.16, 9.88], [1.53, 10.46, 9.88], [5.72, 3.59, 9.91], [-3.7, 5.78, 9.89], [-5.13, 8.26, 9.93], [-6.57, 10.46, 9.93], [-2.39, 3.41, 9.84], [-1.04, 5.7, 9.88], [-2.39, 8.05, 10.03], [-3.77, 10.74, 10.29], [0.27, 3.51, 9.84], [-1.99, 2.14, 11.67], [-4.16, 4.31, 11.7], [0.4, 10.68, 11.69], [4.56, 6.41, 11.81], [3.69, 3.54, 11.82], [-2.46, 10.02, 11.82], [2.54, 8.56, 11.81], [1.66, 5.72, 11.84], [0.83, 2.83, 11.75], [-5.34, 9.27, 11.75], [-0.39, 7.89, 11.81], [-1.24, 5.06, 11.79], [-3.28, 7.16, 11.72], [-0.82, 3.37, 12.69], [-2.92, 5.49, 12.72], [7.06, 2.61, 12.6], [-4.95, 7.62, 12.74], [4.94, 4.73, 12.7], [4.15, 1.86, 12.78], [-6.97, 9.78, 12.73], [2.92, 6.9, 12.73], [2.06, 4.03, 12.73], [-4.13, 10.46, 12.86], [0.88, 9.05, 12.7], [0.0, 6.22, 12.73], [-2.06, 8.35, 12.79], [-2.48, 3.8, 14.02], [-4.54, 5.96, 14.07], [5.39, 3.09, 14.04], [-6.6, 8.1, 14.08], [3.31, 5.24, 14.09], [2.48, 2.38, 14.1], [2.07, 10.26, 14.03], [1.25, 7.39, 14.09], [0.42, 4.52, 14.08], [-5.79, 10.96, 14.08], [-0.82, 9.54, 14.08], [-1.65, 6.68, 14.08], [-3.72, 8.82, 14.1], [-1.26, 5.01, 15.26], [-3.3, 7.17, 15.3], [-4.13, 4.27, 15.24], [-5.37, 9.28, 15.31], [-6.18, 6.42, 15.27], [3.72, 3.55, 15.27], [-7.45, 11.46, 15.23], [2.5, 8.6, 15.26], [1.65, 5.72, 15.26], [0.81, 2.85, 15.28], [0.44, 10.74, 15.25], [-0.41, 7.9, 15.28], [-2.49, 10.02, 15.32], [-2.9, 5.48, 16.47], [-4.96, 7.64, 16.51], [4.97, 4.76, 16.46], [-7.04, 9.79, 16.47], [2.9, 6.92, 16.44], [2.06, 4.05, 16.44], [-3.72, 2.62, 16.46], [0.83, 9.08, 16.46], [-0.0, 6.2, 16.44], [-0.84, 3.34, 16.46], [-1.23, 11.22, 16.48], [-2.08, 8.35, 16.51], [-4.14, 10.49, 16.51], [-3.21, 9.45, 9.11]]}, "run_times": ["search for forms and paths on the learned potential PET-MAD, 19 runs (108 to 188 atoms): 2 to 3,139 s each on 8 vCPUs (AMD EPYC, AMD EPYC 9755, Intel Xeon).", "search for forms and paths on the learned potential PET-MAD, 2 runs (108 to 188 atoms): 20 to 5,179 s each on 16 vCPUs (AMD EPYC, Intel Xeon 6975P-C).", "r²SCAN relaxations of forms, paths and saddles in the DFT code, 33 runs (187 to 188 atoms): 354 to 3,818 s each on 16 vCPUs (AMD EPYC, Intel Xeon).", "r²SCAN single point, with a search for lower electronic states, in the DFT code, 16 runs (108 to 188 atoms): 38 to 127 s each on one H100.", "PBEsol stresses of the perfect crystal, for its lattice, in the DFT code (1 atoms): 6 s on 16 vCPUs (AMD EPYC).", "PBEsol single point, with a search for lower electronic states, in the DFT code, 5 runs (108 to 188 atoms): 25 to 51 s each on one H100.", "RPBE stresses of the perfect crystal, for its lattice, in the DFT code (1 atoms): 5 s on 16 vCPUs (AMD EPYC).", "RPBE single point, with a search for lower electronic states, in the DFT code, 5 runs (108 to 188 atoms): 34 to 58 s each on one H100.", "r²SCAN single point, with a search for lower electronic states, in the DFT code (187 atoms): 118 s on one H200.", "PBEsol single point, with a search for lower electronic states, in the DFT code, 2 runs (108 to 187 atoms): 21 to 64 s each on one H200.", "RPBE single point, with a search for lower electronic states, in the DFT code, 2 runs (108 to 187 atoms): 22 to 79 s each on one H200.", "r²SCAN relaxations of forms, paths and saddles in the DFT code, 4 runs (108 to 109 atoms): 277 to 418 s each on 8 vCPUs (AMD EPYC, Intel Xeon).", "force constants on the learned potential PET-MAD, from which DFT's optimiser starts (108 atoms): 39 s on 8 vCPUs (AMD EPYC 9755).", "r²SCAN relaxations of forms, paths and saddles in the DFT code (108 atoms): 15 s on one H100.", "PBEsol single point, with a search for lower electronic states, in the DFT code, 2 runs (109 atoms): 154 to 305 s each on 16 vCPUs (AMD EPYC).", "RPBE single point, with a search for lower electronic states, in the DFT code, 2 runs (109 atoms): 165 to 391 s each on 16 vCPUs (AMD EPYC, Intel Xeon)."]}